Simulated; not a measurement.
{"formula": "BaSi2S5", "space_group": "Fd-3m", "property": "Bader charges", "method": {"name": "r²SCAN+rVV10, with Bader's analysis of the density", "program": "our DFT code", "known_error": "In our tests on over 100 crystals, our DFT code's and VASP's mean charges of an element differed by 0.01 e in the median, and by about 0.3 e at most, in perchlorates, where our DFT code's match a calculation with all the electrons."}, "notes": ["A Bader charge is not an oxidation state: in a salt it's usually smaller, and in an alloy it also counts how the atoms share the space.", "Our own script averages the atoms' charges, and gives any maximum of the density on a bond between two like atoms of a non-metal or metalloid to those atoms.", "The remaining notes are on the crystal's structure and ground state.", "The gap in r²SCAN+rVV10 is typically 20 to 30% too narrow, by our tests."], "structure": {"origin_choice": 2, "cell": {"a": 14.706}, "sites": [["Ba", "16c", 0, 0, 0], ["Si", "32e", 0.2928, 0.2928, 0.2928], ["S", "32e", 0.2117, 0.2117, 0.2117], ["S", "48f", 0.4548, 0.125, 0.125]], "relaxed_in": "r²SCAN+rVV10", "starting_structure": "a guess, made by putting other elements into another crystal's structure, and relaxing or resizing it with learned potentials"}, "values": {"mean_charges_e": {"Ba": 1.59, "Si": 2.71, "S": -1.4}, "mean_basin_volumes_Å3": {"Ba": 28.0, "Si": 5.6, "S": 31.9}}, "ground_state": {"method": "r²SCAN+rVV10", "program": "our DFT code", "energy_above_hull_meV_per_atom": 0, "magnetic_order": "none"}, "run_times": {"this_property": ["Our DFT code, r²SCAN+rVV10 single point with Bader charges (32 atoms, 4×4×4 k-mesh): 26 s on 16 vCPUs (AMD EPYC)."]}}